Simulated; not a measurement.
{"material": "Ima2 Ba₂In₂O₅(100) on Fm-3m PbSe(100)", "family": "junctions of semiconductors and insulators", "design": {"substrate": "PbSe", "film": "Ba2In2O5", "fit": 1}, "method": "One abrupt interface between two stoichiometric slabs in vacuum, at 0 K, with the film strained to the substrate. Indices are on the axes of each space group's standard setting. Each crystal was relaxed beforehand in r²SCAN+rVV10 in VASP. The learned potential PET-MAD ranked its faces and endings, and with D3 chose the arrangement, and but for magnetic metals and some other magnets set the film's thinning and inner displacements and each slab's far face, which DFT holds as they are. r²SCAN+rVV10 in our DFT code (PAW, 480 eV, dipole correction) relaxed up to 6 Å on each side of the interface, and the same atoms of each slab alone, for up to three pairs of endings. The values are those of the pair with the highest work of separation less the cost of its two cuts, which is the potential's. That pair's bare film is then compared, by its shape, with a table, made once beforehand, of the substrates that this library's calculations relaxed for the same cut of its face. Here the most like of them lies clearly above the lowest in a cell that tiles this one, of those with no more paired anions. So the film is also started from that lowest slab, strained to fit, and relaxed and run in the same way as the search's. It ends 0.38 J/m² lower, so the work of separation, the film's bare levels and the dipole are that film's. The field that carries the film's band edges to the interface in the joined cell is still fitted with the search's own film. Band edges are those of the unstrained bulk crystals in HSE06, plus any spin–orbit shift, lined up by the atoms' potentials in each slab's middle, and followed to the interface along any field there. The spin–orbit shifts of PbSe are HSE06's own, on that build. They're how far the whole zone's edges move, against the mean potential, when the coupling is turned on. The spin–orbit shifts of Ba₂In₂O₅ are from r²SCAN in VASP.", "check_against_measurements": {"summary": "The valence offsets were compared with published measurements on 103 pairs, whatever face was measured, and the conduction offsets on 40, many of them derived from measured gaps. They were 0.91 and 0.93 eV off (root mean square). Half of the valence offsets were within 0.38 eV, but 19 missed by over 1 eV, and the worst by 3.9 eV. Sorted afterwards, those with a face that is said to be made neutral by a partly filled plane, or with a warning of a field, did no better than predicting no change, and those with a gap of over 6 eV were about 1.2 eV off. The work and the dipole are unchecked. About a fifth of the library was added after this comparison: most of its magnets, ordered alloys and semimetals, every crystal of over 24 atoms, and those with Pr, Nd or a noble gas.", "properties": {"valence offset": {"bar": "missed, with a mean error in a change of 0.92 eV, against a bar of 0.35 and 1.76 for predicting no change", "least_change_taken_as_resolved": "0.95 eV"}, "conduction offset": {"bar": "missed, with a mean error in a change of 0.70 eV, against a bar of 0.35 and 1.42 for predicting no change", "least_change_taken_as_resolved": "0.95 eV"}}}, "known_limit": "Our DFT code often warns that a k-mesh, which is shifted off Γ, lacks the crystal's symmetry. For 107 bulk crystals with that warning, the HSE06 gaps were within 0.1 eV of VASP's. Its effect on the slabs is untested.", "warnings": ["Nothing tests how far the two crystals would react in time, or whether this interface could be grown. Other faces, endings or oxygen contents can give very different values."], "caution": "Some of these results are doubtful; see the notes after them.", "substrate": {"formula": "PbSe", "space_group": "Fm-3m", "lattice_lengths_A": [6.145, 6.145, 6.145], "face": "(100)", "cells_in_the_ending": 1, "outer_planes_before_relaxing": "PbSe, PbSe at 3.1 Å", "on_the_relaxed_bare_face": "each element's outermost atom lies at a depth of 0.0 Å for Se and 0.1 Å for Pb", "hse06_gap_eV": 0.15, "r2scan_rvv10_gap_without_spin_orbit_coupling_eV": 0.57, "spin_orbit_coupling_included": true, "bare_ionisation_energy_eV": 4.52, "bare_electron_affinity_eV": 4.36}, "film": {"formula": "Ba2In2O5", "space_group": "Ima2", "lattice_lengths_A": [16.691, 6.109, 5.96], "face": "(100)", "cells_in_the_ending": 1, "outer_planes_before_relaxing": "InO, O₂ at 1.9 Å, Ba₂ at 2.4 Å (the cut goes through a plane of In₂O₂, and leaves it partly filled, with InO)", "on_the_relaxed_bare_face": "each element's outermost atom lies at a depth of 0.0 Å for In, 0.1 Å for O and 1.8 Å for Ba", "note": "The lattice lengths are the unstrained crystal's, and the bare levels the strained film's.", "hse06_gap_eV": 2.18, "r2scan_rvv10_gap_without_spin_orbit_coupling_eV": 1.34, "spin_orbit_coupling_included": true, "bare_ionisation_energy_eV": null, "bare_electron_affinity_eV": null}, "fit": "1 cell of Ba₂In₂O₅(100) on 2 of PbSe(100), with [010] along [001], in 37.8 Å² and 86 atoms; the film is strained by +3.1% and +0.6% in the plane and −1.6% along its normal", "values": {"valence_offset_eV": null, "conduction_offset_eV": null, "work_of_separation_J_per_m2": null, "shortest_distance_across_A": 2.15, "interface_dipole_eV": null, "alignment": null}, "standard_errors": {"valence_offset_eV": null, "conduction_offset_eV": null, "interface_dipole_eV": null}, "definitions": {"valence_offset_eV": "The film's valence edge less the substrate's.", "conduction_offset_eV": "The film's conduction edge less the substrate's.", "work_of_separation_J_per_m2": "The energy to part the interface into two relaxed slabs, with the film still strained.", "shortest_distance_across_A": "The shortest distance between an atom of the substrate and one of the film.", "interface_dipole_eV": "How far joining raises the film's levels against the substrate's, from where a common vacuum level puts them.", "standard_errors": "Rough allowances for tied endings, a field in a slab, charge in r²SCAN's bands or a semimetal's gap on the k-mesh. They aren't statistical, and leave out the method's own error."}, "search": ["PbSe ends, before relaxing and in one cell of its face, in PbSe, PbSe at 3.1 Å", "Ba₂In₂O₅ ends, before relaxing and in one cell of its face, in InO, O₂ at 1.9 Å, Ba₂ at 2.4 Å (the cut goes through a plane of In₂O₂, and leaves it partly filled, with InO)"], "other_endings": [], "bonding": "shortest distance across 2.15 Å (O–Pb, the film's atom first); contacts within 1.17 times their covalent radii and 0.7 Å of both atoms' shortest: O–Pb 2.6 per nm² at 2.15 Å, In–Se 5.3 per nm² at 2.71–2.72 Å, In–Pb 2.6 per nm² at 3.36 Å", "structure": {"cell_A": [[4.345, 4.345, 0.0], [-4.345, 4.345, 0.0], [0.0, 0.0, 64.0]], "symbols": "Pb Se Pb Se Pb Se Pb Se Pb Se Pb Se Pb Se Pb Se Pb Se Pb Se Pb Se Pb Se Pb Se Pb Se Pb Se Pb Se In O O O Ba Ba O O In In O O Ba Ba O O In In O O O O Ba Ba O O In In O O Ba Ba O O In In O O O O Ba Ba O O In In O O Ba Ba O O In O", "substrate_atoms": 32, "positions_from_the_learned_potential_A": [[2.17, 2.17, 7.59], [-0.0, 8.68, 7.57], [4.34, 4.34, 10.47], [2.17, 2.17, 10.48], [2.17, 2.17, 13.68], [0.0, 0.0, 13.68], [0.0, 0.0, 16.75], [2.17, 2.17, 16.75], [2.17, 2.17, 19.82], [0.0, 0.0, 19.82], [0.0, 0.0, 22.9], [2.17, 2.17, 22.9], [-2.08, 6.58, 25.95], [-0.01, 8.62, 25.82], [-0.07, 0.69, 29.17], [-1.95, 6.7, 29.15], [2.17, 6.52, 7.59], [-0.0, 4.34, 7.57], [-0.0, 4.34, 10.47], [2.17, 6.51, 10.48], [-2.17, 2.17, 13.68], [0.0, 4.35, 13.68], [0.0, 4.35, 16.75], [-2.17, 2.17, 16.75], [-2.17, 2.17, 19.82], [0.0, 4.35, 19.82], [0.0, 4.35, 22.9], [-2.17, 2.17, 22.9], [2.05, 6.59, 25.95], [-0.02, 4.33, 26.08], [-0.04, 4.34, 28.96], [1.79, 6.68, 29.19], [-0.57, 6.31, 55.74], [-1.85, 5.13, 56.43], [0.26, 7.03, 54.15], [-0.46, 2.39, 53.73], [2.27, 4.8, 53.41], [-2.22, 4.42, 53.52], [2.16, 2.43, 51.82], [0.0, 4.68, 51.76], [-0.07, 6.8, 51.53], [-0.02, 2.48, 51.7], [-0.06, 0.26, 51.53], [-2.28, 2.45, 51.45], [2.06, 4.53, 49.85], [-2.15, 4.66, 49.84], [-0.43, 6.65, 49.39], [0.06, 2.8, 49.39], [-0.22, 2.03, 47.52], [0.34, 6.94, 47.52], [-3.43, 4.61, 47.52], [2.1, 5.8, 47.52], [0.06, 2.8, 45.66], [-0.42, 6.64, 45.66], [-2.16, 4.67, 45.2], [2.06, 4.53, 45.2], [-2.25, 2.42, 43.55], [-0.04, 0.29, 43.56], [-0.08, 2.45, 43.42], [-0.07, 6.8, 43.41], [-0.04, 4.63, 43.27], [2.09, 2.42, 43.28], [-2.29, 4.53, 41.63], [2.19, 4.66, 41.63], [-0.43, 2.3, 41.17], [0.06, 7.15, 41.17], [-0.22, 6.38, 39.31], [0.34, 2.6, 39.31], [0.92, 4.61, 39.31], [-2.24, 5.8, 39.31], [0.06, 7.15, 37.44], [-0.42, 2.3, 37.44], [2.19, 4.67, 36.98], [-2.29, 4.53, 36.98], [2.11, 2.41, 35.27], [-0.06, 4.64, 35.51], [-0.09, 6.76, 35.27], [-0.08, 2.47, 35.12], [-0.06, 0.24, 35.02], [-2.29, 2.41, 35.09], [2.03, 4.57, 33.36], [-2.21, 4.56, 33.35], [-0.14, 6.25, 32.97], [-0.04, 2.95, 33.07], [-0.11, 6.91, 31.13], [-0.07, 0.23, 31.26]], "relaxed_positions_A": [[2.17, 2.17, 7.59], [-0.0, 8.68, 7.57], [4.34, 4.34, 10.47], [2.17, 2.17, 10.48], [2.17, 2.17, 13.68], [0.0, 0.0, 13.68], [0.0, 0.0, 16.75], [2.17, 2.17, 16.75], [2.17, 2.17, 19.82], [0.0, 0.0, 19.82], [0.0, 0.0, 22.9], [2.17, 2.17, 22.9], [-2.08, 6.57, 25.96], [-0.01, 8.64, 25.83], [-0.06, 0.7, 29.16], [-1.97, 6.69, 29.15], [2.17, 6.52, 7.59], [-0.0, 4.34, 7.57], [-0.0, 4.34, 10.47], [2.17, 6.51, 10.48], [-2.17, 2.17, 13.68], [0.0, 4.35, 13.68], [0.0, 4.35, 16.75], [-2.17, 2.17, 16.75], [-2.17, 2.17, 19.82], [0.0, 4.35, 19.82], [0.0, 4.35, 22.9], [-2.17, 2.17, 22.9], [2.05, 6.57, 25.97], [-0.02, 4.31, 26.08], [-0.02, 4.3, 29.01], [1.82, 6.66, 29.18], [-0.57, 6.31, 55.69], [-1.85, 5.13, 56.38], [0.26, 7.04, 54.1], [-0.46, 2.4, 53.68], [2.27, 4.8, 53.36], [-2.22, 4.42, 53.47], [2.16, 2.44, 51.77], [0.0, 4.69, 51.71], [-0.07, 6.8, 51.47], [-0.02, 2.48, 51.65], [-0.06, 0.26, 51.48], [-2.28, 2.45, 51.4], [2.06, 4.54, 49.8], [-2.15, 4.67, 49.79], [-0.43, 6.65, 49.34], [0.06, 2.81, 49.34], [-0.22, 2.04, 47.47], [0.34, 6.95, 47.47], [-3.42, 4.62, 47.47], [2.1, 5.81, 47.47], [0.06, 2.81, 45.6], [-0.42, 6.65, 45.6], [-2.15, 4.67, 45.15], [2.06, 4.54, 45.15], [-2.25, 2.42, 43.5], [-0.04, 0.29, 43.51], [-0.07, 2.46, 43.36], [-0.07, 6.8, 43.36], [-0.04, 4.64, 43.22], [2.09, 2.42, 43.22], [-2.29, 4.54, 41.58], [2.19, 4.67, 41.58], [-0.43, 2.31, 41.12], [0.06, 7.15, 41.12], [-0.22, 6.38, 39.26], [0.34, 2.6, 39.26], [0.92, 4.62, 39.25], [-2.24, 5.81, 39.26], [0.06, 7.15, 37.39], [-0.42, 2.31, 37.39], [2.19, 4.67, 36.93], [-2.29, 4.54, 36.93], [2.11, 2.42, 35.19], [-0.06, 4.64, 35.43], [-0.08, 6.77, 35.22], [-0.08, 2.47, 35.08], [-0.06, 0.25, 34.96], [-2.28, 2.41, 35.02], [2.03, 4.58, 33.32], [-2.21, 4.57, 33.31], [-0.12, 6.27, 32.94], [-0.03, 2.97, 33.01], [-0.1, 6.92, 31.1], [-0.06, 0.24, 31.26]], "largest_force_eV_per_A": 0.013}, "notes_on_the_results": {"warnings": ["Spin–orbit coupling may close or invert PbSe's gap, so its edges may be out by a few tenths of an eV.", "The slab of Ba₂In₂O₅ carries a field. The values are less sure for that.", "Alone, the slab of Ba₂In₂O₅ has states deep in its gap, as a face that isn't fully reconstructed does. Its bare levels, the dipole and the work may therefore be far from a real surface's, and so may the line-up where the crystals hardly bond.", "Alone, the slab of Ba₂In₂O₅ has rearranged, moving an atom of O by 2.6 Å. Its bare levels are that slab's, and the work is measured against it.", "The joined cell is the search's own, and wasn't started again from the lower bare film, so it may not be the lowest. A lower one would have a higher work, and could have another line-up and dipole.", "The comparison with measurements had each search's own bare slabs and joined cell, so it doesn't test a work that is found this way.", "The comparison with measurements had no search of the whole zone, and took every spin–orbit shift from r²SCAN, so it doesn't test how the edges of PbSe are found here."], "why_null": "Values of bare_ionisation_energy_eV, bare_electron_affinity_eV, work_of_separation_J_per_m2, interface_dipole_eV, valence_offset_eV, conduction_offset_eV and alignment that aren't known to be sound are left out."}, "run_times": ["structure search with the learned potential PET-MAD and D3 (86 atoms): 139 s on 16 vCPUs (AMD EPYC).", "r²SCAN+rVV10 potentials and edges of a bulk crystal in our DFT code, 2 runs (2 to 18 atoms): 4 to 17 s each on 16 vCPUs (AMD EPYC).", "HSE06 band edges of a bulk crystal in our DFT code (2 atoms): 6 s on 16 vCPUs (AMD EPYC).", "HSE06 band edges of a bulk crystal in our DFT code (18 atoms): 14 s on 60 vCPUs (AMD EPYC).", "r²SCAN+rVV10 relaxation of a slab in our DFT code, 3 runs (32 to 86 atoms): 116 to 1,833 s each on 16 vCPUs (AMD EPYC, Intel Xeon).", "r²SCAN+rVV10 single point of a slab in our DFT code, 3 runs (32 to 86 atoms): 15 to 160 s each on 16 vCPUs (AMD EPYC).", "r²SCAN+rVV10 relaxation of the film that starts from the table's slab in our DFT code (54 atoms): 226 s on 16 vCPUs (Intel Xeon).", "r²SCAN+rVV10 single point of the film that starts from the table's slab in our DFT code (54 atoms): 54 s on 16 vCPUs (Intel Xeon).", "HSE06 band edges of PbSe, at listed points and over the zone, in our DFT code (2 atoms): 9 s on 16 vCPUs (Intel Xeon).", "HSE06 band edges of PbSe over the zone, without and with spin–orbit coupling, each started from r²SCAN, in our DFT code (2 atoms): 41 s on 16 vCPUs (Intel Xeon).", "HSE06 band edges of Ba₂In₂O₅, at listed points and over the zone, in our DFT code (18 atoms): 31 s on 16 vCPUs (AMD EPYC)."]}